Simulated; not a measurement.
{"formula": "KCmCl4", "space_group": "P-1", "property": "Bader charges", "method": {"name": "r²SCAN+rVV10, with Bader's analysis of the density", "program": "our DFT code", "known_error": "In our tests on over 100 crystals, our DFT code's and VASP's mean charges of an element differed by 0.01 e in the median, and by about 0.3 e at most, in perchlorates, where our DFT code's match a calculation with all the electrons."}, "notes": ["A Bader charge is not an oxidation state: in a salt it's usually smaller, and in an alloy it also counts how the atoms share the space.", "Our own script averages the atoms' charges, and gives any maximum of the density on a bond between two like atoms of a non-metal or metalloid to those atoms.", "The values leave out spin–orbit coupling.", "The remaining notes are on the crystal's structure and ground state.", "Nearly all the compounds of Cm from which the hull is built are copies of like elements' compounds, so a missing competing phase is likelier than usual.", "The gap of a halide in r²SCAN+rVV10 is typically 25 to 35% too narrow, by our tests.", "With spin–orbit coupling a gap in r²SCAN+rVV10 is usually too narrow, so it needn't be nearer the real one than the gap without.", "r²SCAN+rVV10 can choose the wrong magnetic order, or give one to a crystal that really has none."], "values": {"mean_charges_e": {"K": 0.87, "Cm": 2.07, "Cl": -0.73}, "mean_basin_volumes_Å3": {"K": 20.9, "Cm": 19.0, "Cl": 31.8}}, "structure": {"cell": {"a": 6.536, "b": 6.811, "c": 7.601, "alpha": 89.51, "beta": 91, "gamma": 80.83}, "sites": [["K", "2i", 0.2221, 0.2095, 0.0416], ["Cm", "2i", 0.2052, 0.7054, 0.4431], ["Cl", "2i", 0.0758, 0.4968, 0.7277], ["Cl", "2i", 0.0984, 0.9919, 0.6998], ["Cl", "2i", 0.3555, 0.7531, 0.1249], ["Cl", "2i", 0.4144, 0.2995, 0.4047]], "relaxed_in": "r²SCAN+rVV10", "starting_structure": "a guess, made by putting other elements into another crystal's structure, with its cell estimated from like compounds, by learned potentials and a fit to DFT's volumes"}, "ground_state": {"method": "r²SCAN+rVV10", "program": "our DFT code", "energy_above_hull_meV_per_atom": 28, "magnetic_order": "antiferromagnetic"}, "run_times": {"this_property": ["Our DFT code, r²SCAN+rVV10 single point with Bader charges (12 atoms, 120 k-points, spin-polarised): 91 s on 16 vCPUs (Intel Xeon)."]}}